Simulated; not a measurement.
{"kind": "a ferroelectric domain wall", "material": "Hf₀.₇₅Sn₀.₂₅O₂ (ordered, with one Sn in each 12-atom cell)", "phase": "the polar orthorhombic phase (Pca2₁), with its long axis a, its polar and spacer layers of oxygen stacked along b, and its polar axis c. Its non-polar parent is taken as the cubic fluorite", "condition": "on its own relaxed lattice", "wall": "180° wall on (100), with the tetragonal pattern kept and the polar layers in register", "domains": "B is A under the operation (−a,b,−c) about a cation's site of the cubic fluorite. The tetragonal pattern is the oxygen columns' alternating shift along a.", "route": "As the wall moves, each oxygen stays within its own tetrahedron of cations.", "method": "Plane-wave PAW DFT at 0 K, with no applied field and no zero-point energy, in the DFT code, whose builds are named with the runs below. The main method is r²SCAN+rVV10, on whose forces the structures were relaxed. The periodic cell has 120 sites and two walls, and is 53 Å long. The learned potential PET-MAD proposed some starts and steps.", "no_result": "On relaxing in r²SCAN+rVV10, even a single domain left its structure, once its symmetry was no longer held.", "run_times": ["r²SCAN+rVV10 relaxation of the unit cell, with starts or steps proposed by the learned potential PET-MAD, and its Berry phases (12 atoms): 427 s on 8 vCPUs (Intel Xeon).", "r²SCAN+rVV10 relaxations and elastic bands of a clean wall in the DFT code, with starts or steps proposed by the learned potential PET-MAD and a rough term for long-range fields (120 atoms): 653 s on 16 vCPUs (Intel Xeon).", "r²SCAN relaxation of the unit cell, with starts or steps proposed by the learned potential PET-MAD, and its Berry phases (12 atoms): 719 s on 8 vCPUs (Intel Xeon).", "r²SCAN relaxations and elastic bands of a clean wall in the DFT code, with starts or steps proposed by the learned potential PET-MAD and a rough term for long-range fields (120 atoms): 494 s on 16 vCPUs (Intel Xeon).", "PBEsol relaxation of the unit cell, with starts or steps proposed by the learned potential PET-MAD, and its Berry phases (12 atoms): 689 s on 8 vCPUs (Intel Xeon).", "PBEsol relaxations and elastic bands of a clean wall in the DFT code, with starts or steps proposed by the learned potential PET-MAD and a rough term for long-range fields (120 atoms): 380 s on 16 vCPUs (Intel Xeon)."]}